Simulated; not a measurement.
{"reaction": "Al(CH3)2(NH2) + NH3 → Al(CH3)(NH2)2 + CH4", "what": "Protolysis in the gas: the NH2 of NH3 takes the place of CH3 on Al, and that leaves with its H.", "about": "One reaction of two uncharged molecules in the gas. The first is a precursor for atomic layer or chemical vapour deposition, a fragment of one or the product of its earlier exchanges, and the other a co-reactant, etchant, by-product or radical that it may meet. Such reactions run where doses overlap, and are only analogues of those on a surface. The reaction was listed by rule, so the same pair may react faster in another way, and its molecules may never have been made. Each is taken as a monomer, though some, such as BH3 and many of Al's, dimerise. Formulas show which atoms are joined, and no multiple bonds.", "method": {"program": "PySCF 2.15.1, in Gaussian basis sets with density fitting. Elements beyond Kr have scalar-relativistic core potentials, and lighter ones no relativity.", "search": "The learned potential OrbMol-v2 searched each molecule's shapes, conformers and spins. It sought the path from random guesses with the bonds half made, and by drawing the free molecules together, and followed each saddle down on both sides. Isomers of one complex are taken to interconvert freely.", "structures": "The lowest few forms of each molecule and the lowest path's saddles were relaxed in ωB97X-D3(BJ), in def2-TZVP with def2-SVP on C and H. So were that path's intermediates, and the reactants' complex and the deepest one where the potential binds them by over 34 kJ/mol, in one whole spin. That functional also gave the harmonic vibrations (by finite differences), the dipoles, the Mayer bond orders and the Hirshfeld charges, whose free atoms are spherical, spin-restricted Hartree–Fock ones.", "energies": "Single points on those structures in def2-TZVPD, with no counterpoise correction. ωB97M-V is the main method, and each molecule has the spin that is lowest in it. Open shells are unrestricted, and so is a singlet saddle, pair's complex or molecule with a partly filled d shell, where ωB97X-D3(BJ) finds that lower. Those states were tested for stability only in that functional, from which the others start. The d⁰ molecules of Cr, Ru and Os were tested too, unless a doubt says otherwise, but are taken as open shells only where all four functionals prefer that by 8 kJ/mol or more, since exact exchange favours it. Other singlet molecules are restricted and untested. r²SCAN has no exact exchange, and usually puts barriers too low. Spin–orbit coupling is left out, but for the levels of free O, OH and halogen atoms, which are from separate first-order PBE0 runs in our DFT code.", "CCSD(T)": "On restricted Hartree–Fock orbitals with a frozen core, in def2-TZVPP, plus MP2's change on going to def2-QZVPP. It isn't extrapolated to a complete basis. Transition metals' outer s and p shells, and the d shells of Ga to Br and In to I, are correlated in these valence bases with no counterpoise correction, which overbinds their saddles and complexes (by up to 26 kJ/mol, or 39%, in a few tests in MP2).", "thermal_terms": "Ideal gases at 1 bar, of rigid rotors with unscaled harmonic vibrations, each in one conformer. The entropy of modes under about 100 cm⁻¹ is damped by Grimme's formula. All the methods share these terms.", "rates": "Transition-state theory from the free reactants over each saddle, with Eckart's tunnelling. That is in series with their meeting, as hard spheres 5 Å across, and with the products' parting, by detailed balance with such a meeting (or for a single product, with its falling apart at kT/h). They're forward rates, in the limit of high pressure, with any complex in a steady state. An error of 10 kJ/mol changes one eightfold at 300 °C. The shared entropies' error can be tenfold too, and isn't in the spread."}, "known_errors": ["Against measurements on small molecules, ωB97M-V missed three of our five marks. Its reaction enthalpies are off by 7 kJ/mol on average (8%) in 27 cases with no transition metal, which passed, and by 20 (24%) in 14 with one, which missed. Its 16 rates of abstraction are off threefold on average, which passed. Its 12 other rates are off twentyfold, and their changes between like cases by 106%, which missed. The worst are its only two of transition metals: Ti(NMe2)4 with NH3 is ten million times too slow, for no known reason, and Fe(CO)4 with H2, which changes spin, 20,000 times too fast. Its 20 activation energies are off by 7 kJ/mol (42%), which missed. In that order CCSD(T), which lacks that Ti case, is off by 6%, 16%, elevenfold, eightfold and 21%. Four more cases have no calculated rate. Nearly all the rates are of silanes and germanes, and none is of Mo, W, Ru, Rh or Ir, nor of an exchange between centres, a silylation, an addition to an oxo or a transfer of O.", "In 47 random cases with a rate, most of them small, a separate search from other random starts gave one over ten times higher in 1 (2%), by 300,000 times, and over ten times lower in 2.", "DFT refines only the potential's lowest saddle for a stage, unless that fails. "], "molecules": {"Al(CH3)2(NH2)": {"spin": "singlet", "reacting_bonds": ["Al–C 1.95 Å, order 1.07"], "charges_e": ["Al +0.58"], "dipole_D": 0.51, "symmetry_number": 2}, "NH3": {"spin": "singlet", "reacting_bonds": ["H–N 1.01 Å, order 1.00"], "dipole_D": 1.7, "symmetry_number": 3}, "Al(CH3)(NH2)2": {"spin": "singlet", "reacting_bonds": ["Al–N 1.78 Å, order 1.17"], "charges_e": ["Al +0.58"], "dipole_D": 0.48, "symmetry_number": 2}, "CH4": {"spin": "singlet", "reacting_bonds": ["H–C 1.10 Å, order 1.00"], "dipole_D": 0.0, "symmetry_number": 12}}, "reaction_enthalpy_at_298_K_kJ_mol": {"ωB97M-V": -89.9, "PW6B95-D3(BJ)": -91.0, "PBE0-D3(BJ)": -86.1, "r²SCAN-D4": -92.3, "CCSD(T)": -91.7, "range": "6.2 kJ/mol, 7% of their mean size", "signs": "agree"}, "of_which_zero_point_kJ_mol": 0.6, "reaction_entropy_at_298_K_J_mol_K": -5.4, "ωB97M-V_reaction_free_energy_at_1_bar_kJ_mol": {"100 °C": -88.1, "200 °C": -88.0, "300 °C": -87.9, "400 °C": -87.9}, "paths": [{"whole_spin": "singlet", "tries": 264, "path": "The lowest found. A lower one may exist.", "stages": [{"saddle_between": "the reactants' complex and the products' complex, by descents on the potential, whose saddle is like this one", "imaginary_mode_cm-1": "1494i", "enthalpy_over_the_free_reactants_at_298_K_kJ_mol": {"ωB97M-V": 38.3, "PW6B95-D3(BJ)": 37.4, "PBE0-D3(BJ)": 24.9, "r²SCAN-D4": 18.5, "CCSD(T)": 41.4, "range": "22.9 kJ/mol, 71% of their mean size", "signs": "agree"}, "of_which_zero_point_kJ_mol": -4.5, "entropy_at_298_K_J_mol_K": -137.4, "parting": ["Al–C 2.18 Å, order 0.59", "H–N 1.32 Å, order 0.41"], "forming": ["Al–N 1.92 Å, order 0.68", "H–C 1.44 Å, order 0.42"], "other_bonds_between_the_two": ["Al–H 1.81 Å, order 0.17"], "charge_on_the_first_reactants_atoms_e": -0.04, "structure_Å": "Al 0.00 0.00 0.00; C -0.41 2.14 0.10; H 0.06 2.85 -0.61; H -1.32 2.60 0.51; H 0.29 2.07 0.95; C -0.60 -0.82 1.66; H 0.08 -0.61 2.50; H -0.67 -1.92 1.57; H -1.60 -0.46 1.96; N 1.66 -0.28 -0.61; H 2.37 -0.75 -0.08; H 2.06 0.11 -1.45; N -1.33 0.08 -1.39; H -1.08 -0.02 -2.36; H -2.26 -0.31 -1.24; H -1.06 1.23 -0.81"}], "lowest_complexes_found": [{"what": "the reactants' complex", "enthalpy_over_the_free_reactants_at_298_K_kJ_mol": {"ωB97M-V": -82.5, "PW6B95-D3(BJ)": -80.5, "PBE0-D3(BJ)": -84.6, "r²SCAN-D4": -85.5, "range": "5.0 kJ/mol, 6% of their mean size", "signs": "agree"}, "entropy_at_298_K_J_mol_K": -130.9, "parting": ["Al–C 1.97 Å, order 1.05", "H–N 1.02 Å, order 0.97"], "forming": ["Al–N 2.08 Å, order 0.47", "H–C 3.21 Å, order 0.00"], "charge_on_the_first_reactants_atoms_e": -0.3}]}], "rates": {"°C": [100, 200, 300, 400], "log10_rate_constant_cm3_per_molecule_and_s": {"ωB97M-V": [-18.2, -17.2, -16.4, -15.8], "PW6B95-D3(BJ)": [-18.1, -17.1, -16.3, -15.7], "PBE0-D3(BJ)": [-16.4, -15.7, -15.2, -14.7], "r²SCAN-D4": [-15.6, -15.0, -14.6, -14.2], "CCSD(T)": [-18.7, -17.5, -16.7, -16.0], "range": [3.1, 2.5, 2.1, 1.8]}, "ωB97M-V_log10_chance_per_collision": [-9.0, -8.0, -7.2, -6.7], "ωB97M-V_limited_at_300_°C_by": "a saddle", "ωB97M-V_tunnelling_factor_at_the_highest_saddle": [5.0, 2.6, 1.9, 1.6]}, "run_times": ["search over shapes, conformers and spins, with the learned potential OrbMol-v2, 4 runs (4 to 12 atoms): 9 to 38 s each on 4 vCPUs (AMD EPYC, Intel Xeon).", "ωB97X-D3(BJ) relaxations and vibrations, and single points in four functionals, in PySCF, 4 runs (4 to 12 atoms): 15 to 350 s each on 4 vCPUs (AMD EPYC).", "search for a reaction's path, with the learned potential OrbMol-v2, 2 runs (16 atoms): 395 to 859 s each on 16 vCPUs (AMD EPYC).", "ωB97X-D3(BJ) saddle search and vibrations, and single points in four functionals, in PySCF (16 atoms): 447 s on 8 vCPUs (AMD EPYC).", "ωB97X-D3(BJ) relaxation of a complex, its vibrations, and single points in four functionals, in PySCF (16 atoms): 475 s on 8 vCPUs (AMD EPYC).", "CCSD(T) in a triple-zeta basis, and MP2 in that and a quadruple-zeta one, in PySCF (16 atoms): 783 s on 16 vCPUs (AMD EPYC).", "CCSD(T) in a triple-zeta basis, and MP2 in that and a quadruple-zeta one, in PySCF, 2 runs (11 to 12 atoms): 101 to 321 s each on 8 vCPUs (AMD EPYC, Intel Xeon).", "CCSD(T) in a triple-zeta basis, and MP2 in that and a quadruple-zeta one, in PySCF, 2 runs (4 to 5 atoms): 7 to 8 s each on 4 vCPUs (AMD EPYC)."]}